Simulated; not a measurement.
{"title": "Ordered monolayers of R–SO₃H (R = octyl) on bare α-Al₂O₃(1-102)", "method": "Plane-wave PAW DFT in VASP 6.6.1, at 0 K with no vibrations. rev-vdW-DF2 relaxed the structures, and r²SCAN+rVV10, optB88-vdW and BEEF-vdW are single points on those. The three vdW-DFs use VASP's recommended PAW datasets at 500 eV, and r²SCAN+rVV10 harder ones at 600 eV. The single points have real-space projectors, a dipole correction and on a metal a finer mesh of k-points than the relaxations. Smearing is Gaussian, of 0.15 eV on a metal and otherwise 0.03, and energies are extrapolated to none. At each density, rigid molecules with extended chains were packed from random starts, the learned potential PET-MAD-S with D3 relaxed and varied the best of those, and DFT relaxed the lowest few. The free molecule is the lowest of up to four conformers, with its chain extended. A second search on the potential began from the lowest arrangements of the heads and their protons that it had found with ethyl tails.", "known_errors": "This kind of calculation missed our marks against measured monolayers, each of which was compared at its measured density, or else at the one with the lowest energy per molecule. For 33 layers the change of work function was off by 0.5 to 0.6 eV (69 to 87%, by the functional), mostly too negative, which is about as poor as guessing one value. Only 8 of those were measured from a clean face, and there rev-vdW-DF2 was off by 0.4 eV (56%). The tilts of 22 were off by 23° (109%), mostly too large. The thicknesses of 13 were off by 18%, and the densities of 18 by 19%, both mostly too small. The energies are unchecked. A second, harder search of 55 random layers found a packing over 0.1 eV lower for 3 of them, by up to 0.3 eV (16%). It moved their changes of work function, which depend strongly on the packing, by about 0.14 eV (12%) on average, and by up to 1.6 eV. Finer k-points moved 16 layers' energies by at most 0.02 eV (0.3% on average). The layer is a perfect crystal with at most three molecules in its cell, on a flat face. So small a cell can space the heads unevenly, which overstates a layer's crowding. A real layer has disordered chains, domains and pinholes, and may rebuild the face, as thiolates do on Cu, Ag and Au by binding adatoms. The search started from the stated form of the head, with acidic protons free to move, so another form may be lower. No barrier to forming the layer, or to its falling apart, was calculated. The energies leave out the entropy that a gas loses on binding, and any solvent, so they don't by themselves say which density forms. ", "face": {"name": "bare α-Al₂O₃(1-102)", "made": "The slab was cut from the bulk crystal, with 3 layers of five planes, of which the lowest is held. Its back is bare and relaxed. It keeps the lattice constants of r²SCAN+rVV10, and was relaxed again in each layer's own cell."}, "molecule": {"formula": "C₈H₁₈O₃S", "smiles": "OS(=O)(=O)CCCCCCCC", "R": "octyl"}, "equation": "R–SO₃H → RSO₃* + H*", "notation": "* marks what is on the face, and a negative energy is downhill from the clean face and the gas. The H* is on one of the face's anions. A tilt is from the face's normal, and the thickness runs from the clean face's highest atom to each molecule's highest, both other than H, and is averaged over the cell's molecules. The change of work function is that of the vacuum level over the face, against that under the slab. It leaves out band bending.", "layers": [{"molecules_per_nm²": 4.11, "area_per_molecule_Å²": 24.3, "molecules_in_the_cell": 1, "k_points": "4×3", "energy_of_the_equation_per_molecule_eV": {"rev-vdW-DF2": -3.98, "r²SCAN+rVV10": -4.32, "optB88-vdW": -4.43, "BEEF-vdW": -3.48}, "energy_per_area_in_rev-vdW-DF2_eV_per_nm²": -16.3, "change_of_work_function_eV": {"rev-vdW-DF2": -1.05, "r²SCAN+rVV10": -1.0, "optB88-vdW": -1.05, "BEEF-vdW": -0.95}, "tilt_of_each_tail_degrees": [41], "thickness_Å": 10.1, "gauche_bonds_within_the_cell's_tails": 0, "each_molecule's_bonds_to_the_face_Å": ["O–Al 1.89, O–Al 1.91"], "packings_relaxed_with_the_potential": 234, "DFT's_other_packings_above_it_eV_per_molecule": [0.11, 0.14]}, {"molecules_per_nm²": 2.74, "area_per_molecule_Å²": 36.5, "molecules_in_the_cell": 2, "k_points": "1×3", "energy_of_the_equation_per_molecule_eV": {"rev-vdW-DF2": -3.89, "r²SCAN+rVV10": -4.19, "optB88-vdW": -4.31, "BEEF-vdW": -3.49}, "energy_per_area_in_rev-vdW-DF2_eV_per_nm²": -10.6, "change_of_work_function_eV": {"rev-vdW-DF2": -0.26, "r²SCAN+rVV10": -0.2, "optB88-vdW": -0.25, "BEEF-vdW": -0.19}, "tilt_of_each_tail_degrees": [60, 62], "thickness_Å": 7.4, "gauche_bonds_within_the_cell's_tails": 0, "each_molecule's_bonds_to_the_face_Å": ["O–Al 1.87, O–Al 1.91", "O–Al 1.90, O–Al 1.91"], "packings_relaxed_with_the_potential": 476, "DFT's_other_packings_above_it_eV_per_molecule": [0.03, 0.04]}], "between_the_densities": {"molecules_per_nm²_with_the_lowest_energy_per_molecule": {"rev-vdW-DF2": 4.11, "r²SCAN+rVV10": 4.11, "optB88-vdW": 4.11, "BEEF-vdW": 2.74}, "one_density_is_within_0.05_eV_of_the_lowest_in_every_method": true, "energy_of_each_added_molecule_eV": {"from 2.74 to 4.11 per nm²": {"rev-vdW-DF2": -4.2, "r²SCAN+rVV10": -4.6, "optB88-vdW": -4.7, "BEEF-vdW": -3.5}}, "note": "An added molecule's energy is a small difference between two layers, which magnifies their errors several times."}, "structure_of_one_layer": {"molecules_per_nm²": 4.11, "cell_Å": [[4.185, -2.254, 0.0], [2.429, 4.509, 0.0], [0.0, 0.0, 42.0]], "atoms_Å": ["O 1.94 0.21 1.00 held", "O 2.41 2.87 1.00 held", "Al 1.07 1.70 1.41 held", "Al 4.14 2.96 1.41 held", "O 4.37 1.15 1.92 held", "O 3.61 -1.35 1.92 held", "Al 2.88 0.31 2.69 held", "Al 6.16 1.46 2.69 held", "O 1.77 1.75 3.13 held", "O 3.79 3.58 3.13 held", "O 5.49 1.72 4.42", "O 3.47 -0.11 4.43", "Al 4.41 3.18 4.82", "Al 5.29 -0.20 4.82", "O 1.23 0.34 5.55", "O 2.91 2.35 5.54", "Al 2.17 4.02 6.26", "Al 3.03 0.64 6.26", "O 2.84 -1.29 6.63", "O 4.85 0.54 6.60", "O 2.40 0.93 7.96", "O 2.75 3.56 7.98", "Al 5.46 0.11 8.29", "Al 2.15 -1.04 8.37", "O 4.75 1.74 9.15", "O 4.01 -0.73 9.06", "Al 3.20 0.84 9.80", "Al 2.41 4.33 9.80", "O 2.25 2.42 10.21", "O 1.75 -0.25 10.03", "O 3.74 -1.93 11.57", "S 3.87 -0.71 12.42", "O 5.10 -0.67 13.19", "O 3.78 0.55 11.60", "C 2.49 -0.82 13.52", "C 2.66 -2.00 14.48", "C 1.43 -2.14 15.39", "C 1.59 -3.30 16.37", "C 0.39 -3.48 17.30", "C 0.56 -4.65 18.28", "C -0.60 -4.81 19.25", "C -0.41 -5.99 20.21", "H 2.43 0.14 14.04", "H 1.61 -0.92 12.87", "H 3.56 -1.85 15.09", "H 2.80 -2.93 13.91", "H 0.53 -2.28 14.77", "H 1.27 -1.20 15.96", "H 2.50 -3.15 16.98", "H 1.76 -4.24 15.80", "H -0.53 -3.63 16.70", "H 0.23 -2.55 17.87", "H 0.70 -5.58 17.71", "H 1.50 -4.51 18.85", "H -0.73 -3.88 19.83", "H -1.54 -4.94 18.67", "H -1.27 -6.11 20.88", "H -0.29 -6.93 19.65", "H 0.49 -5.85 20.83", "H 1.70 2.30 11.01"]}, "run_times": ["rev-vdW-DF2 relaxation of a molecule in VASP, with the learned potential PET-MAD-S choosing the steps, 2 runs (30 atoms): 287 to 395 s each on 32 vCPUs (AMD EPYC).", "single points of a molecule in VASP, in rev-vdW-DF2, optB88-vdW, BEEF-vdW (30 atoms): 355 s on 32 vCPUs (AMD EPYC).", "single points of a molecule in VASP, in r²SCAN+rVV10 (30 atoms): 346 s on 32 vCPUs (AMD EPYC).", "search over packings with the learned potential PET-MAD-S and D3, 6 runs (42 to 60 atoms): 152 to 508 s each on 16 vCPUs (AMD EPYC, Intel Xeon).", "rev-vdW-DF2 relaxation in VASP, with the learned potential PET-MAD-S choosing the steps, 9 runs (60 to 150 atoms): 307 to 1,125 s each on 32 vCPUs (AMD EPYC, Intel Xeon).", "rev-vdW-DF2 relaxation in VASP, with the learned potential PET-MAD-S choosing the steps, 2 runs (30 atoms): 303 to 377 s each on 16 vCPUs (Intel Xeon).", "single points in VASP, in rev-vdW-DF2, optB88-vdW, BEEF-vdW, 3 runs (60 to 150 atoms): 324 to 759 s each on 32 vCPUs (AMD EPYC, Intel Xeon).", "single points in VASP, in r²SCAN+rVV10, 4 runs (30 to 150 atoms): 321 to 2,018 s each on 32 vCPUs (AMD EPYC, Intel Xeon).", "single points in VASP, in rev-vdW-DF2, with spin, 2 runs (60 to 150 atoms): 162 to 596 s each on 32 vCPUs (AMD EPYC).", "single points in VASP, in rev-vdW-DF2, optB88-vdW, BEEF-vdW (30 atoms): 699 s on 16 vCPUs (Intel Xeon).", "search over packings with the learned potential PET-MAD-S and D3, 6 runs (114 to 150 atoms): 772 to 1,392 s each on 32 vCPUs (AMD EPYC, Intel Xeon)."]}